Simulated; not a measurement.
{"material": "Pnma LaCrO₃(001) on R-3c LaAlO₃(10-14)", "family": "junctions of semiconductors and insulators", "design": {"substrate": "LaAlO3", "film": "LaCrO3", "fit": 1}, "method": "One abrupt interface between two stoichiometric slabs in vacuum, at 0 K, with the film strained to the substrate. Indices are on the axes of each space group's standard setting. Each crystal was relaxed beforehand in r²SCAN+rVV10 in VASP. The learned potential PET-MAD ranked its faces and endings, and with D3 chose the arrangement, and but for magnetic metals and some other magnets set the film's thinning and inner displacements and each slab's far face, which DFT holds as they are. r²SCAN+rVV10 in our DFT code (PAW, 480 eV, dipole correction) relaxed up to 6 Å on each side of the interface, and the same atoms of each slab alone, for up to three pairs of endings. The values are those of the pair with the highest work of separation less the cost of its two cuts, which is the potential's less what the bare slabs gain in DFT. Band edges are those of the unstrained bulk crystals in HSE06, plus any spin–orbit shift from r²SCAN in VASP, lined up by the atoms' potentials in each slab's middle, and followed to the interface along any field there.", "check_against_measurements": {"summary": "The valence offsets were compared with published measurements on 103 pairs, whatever face was measured, and the conduction offsets on 40, many of them derived from measured gaps. They were 0.91 and 0.93 eV off (root mean square). Half of the valence offsets were within 0.38 eV, but 19 missed by over 1 eV, and the worst by 3.9 eV. Sorted afterwards, those with a face that is said to be made neutral by a partly filled plane, or with a warning of a field, did no better than predicting no change, and those with a gap of over 6 eV were about 1.2 eV off. The work and the dipole are unchecked. About a fifth of the library was added after this comparison: most of its magnets, ordered alloys and semimetals, every crystal of over 24 atoms, and those with Pr, Nd or a noble gas.", "properties": {"valence offset": {"bar": "missed, with a mean error in a change of 0.92 eV, against a bar of 0.35 and 1.76 for predicting no change", "least_change_taken_as_resolved": "0.95 eV"}, "conduction offset": {"bar": "missed, with a mean error in a change of 0.70 eV, against a bar of 0.35 and 1.42 for predicting no change", "least_change_taken_as_resolved": "0.95 eV"}}}, "warnings": ["HSE06 can miss a magnet's gap by over 1 eV. It makes those of iron(III)'s and chromium(III)'s oxides too wide, and those of manganese(II)'s compounds too narrow.", "Nothing tests how far the two crystals would react in time, or whether this interface could be grown. Other faces, endings or oxygen contents can give very different values."], "caution": "Some of these results are doubtful; see the notes after them.", "substrate": {"formula": "LaAlO3", "space_group": "R-3c", "lattice_lengths_A": [5.35, 5.35, 13.066], "face": "(10-14)", "cells_in_the_ending": 1, "outer_planes_before_relaxing": "O₂, La₂Al₂O₂ at 1.4 Å, O₄ at 2.7 Å (the cut goes through a plane of O₄, and leaves it partly filled, with O₂)", "on_the_relaxed_bare_face": "each element's outermost atom lies at a depth of 0.0 Å for O, 0.9 Å for La and 1.1 Å for Al", "hse06_gap_eV": 5.24, "r2scan_rvv10_gap_without_spin_orbit_coupling_eV": 4.34, "spin_orbit_coupling_included": true, "bare_ionisation_energy_eV": 7.46, "bare_electron_affinity_eV": 2.21}, "film": {"formula": "LaCrO3", "space_group": "Pnma", "lattice_lengths_A": [5.47, 7.74, 5.513], "face": "(001)", "cells_in_the_ending": 1, "outer_planes_before_relaxing": "O₂, O at 0.9 Å, La₂Cr₂ at 1.2 Å, O at 1.6 Å (the cut goes through a plane of O₄, and leaves it partly filled, with O₂)", "on_the_relaxed_bare_face": "each element's outermost atom lies at a depth of 0.0 Å for O, 0.9 Å for La and 1.0 Å for Cr", "space_group_note": "The group is that without the spins. The cell was relaxed in a magnetic order of lower symmetry.", "note": "The lattice lengths are the unstrained crystal's, and the bare levels the strained film's.", "hse06_gap_eV": 4.41, "r2scan_rvv10_gap_without_spin_orbit_coupling_eV": 2.45, "spin_orbit_coupling_included": false, "bare_ionisation_energy_eV": 6.47, "bare_electron_affinity_eV": 2.06}, "fit": "1 cell of LaCrO₃(001) on 1 of LaAlO₃(10-14), with [100] along [1-210], in 40.4 Å² and 140 atoms; the film is strained by −2.2% and −2.4% in the plane and +1.8% along its normal", "values": {"valence_offset_eV": 0.86, "conduction_offset_eV": 0.03, "work_of_separation_J_per_m2": 3.87, "shortest_distance_across_A": 1.89, "interface_dipole_eV": -0.12, "alignment": "between types I and II, as the two conduction edges are nearly level"}, "standard_errors": {"work_of_separation_J_per_m2": 0.06, "valence_offset_eV": 0.03, "conduction_offset_eV": 0.03, "interface_dipole_eV": 0.08}, "definitions": {"valence_offset_eV": "The film's valence edge less the substrate's.", "conduction_offset_eV": "The film's conduction edge less the substrate's.", "work_of_separation_J_per_m2": "The energy to part the interface into two relaxed slabs, with the film still strained.", "shortest_distance_across_A": "The shortest distance between an atom of the substrate and one of the film.", "interface_dipole_eV": "How far joining raises the film's levels against the substrate's, from where a common vacuum level puts them.", "standard_errors": "Rough allowances for tied endings, a field in a slab, charge in r²SCAN's bands or a semimetal's gap on the k-mesh. They aren't statistical, and leave out the method's own error."}, "search": ["the learned potential PET-MAD, with D3's dispersion, relaxed 96 placings of 6 pairs of endings, and has a work of separation of 3.64 J/m² for this one", "LaAlO₃ ends, before relaxing and in one cell of its face, in O₂, La₂Al₂O₂ at 1.4 Å, O₄ at 2.7 Å (the cut goes through a plane of O₄, and leaves it partly filled, with O₂)", "LaCrO₃ ends, before relaxing and in one cell of its face, in O₂, O at 0.9 Å, La₂Cr₂ at 1.2 Å, O at 1.6 Å (the cut goes through a plane of O₄, and leaves it partly filled, with O₂)", "the potential has no spin, and was given Ga in place of Cr"], "other_endings": ["in the same DFT with LaCrO₃ ending in O₂, O at 1.1 Å, La₂Cr₂ at 1.5 Å, O at 1.9 Å (the cut goes through a plane of O₄, and leaves it partly filled, with O₂), which ranks 0.08 J/m² behind: valence offset +0.91 eV, conduction offset +0.07 eV, dipole +0.05 eV and work of separation 3.81 J/m², with a bare ionisation energy of 6.60 eV for LaCrO₃ and O–Al nearest across (its joined cell's furthest atom, of O, moved 2.75 Å; less sure, for a rearranged joined cell)", "in the same DFT with LaAlO₃ ending in another arrangement of the same planes and LaCrO₃ ending in O₂, O at 1.1 Å, La₂Cr₂ at 1.5 Å, O at 1.9 Å (the cut goes through a plane of O₄, and leaves it partly filled, with O₂), which ranks 0.09 J/m² behind: valence offset +0.93 eV, conduction offset +0.09 eV, dipole −0.13 eV and work of separation 3.75 J/m², with a bare ionisation energy of 7.66 eV for LaAlO₃, a bare ionisation energy of 6.60 eV for LaCrO₃ and O–Al nearest across (its joined cell's furthest atom, of O, moved 0.26 Å)", "another pair of endings ties with the first, in this ranking or in the potential's alone, so its values could have come first"], "bonding": "shortest distance across 1.89 Å (O–Al, the film's atom first); contacts within 1.17 times their covalent radii and 0.7 Å of both atoms' shortest: O–Al 4.9 per nm² at 1.89 Å, Cr–O 4.9 per nm² at 1.96–1.97 Å, O–La 7.4 per nm² at 2.41–3.04 Å, La–O 9.9 per nm² at 2.54–2.91 Å", "magnetism": ["bulk LaCrO₃ is antiferromagnetic, with 2.7 µB on Cr, which came lowest from 4 collinear starts in VASP's r²SCAN before it was relaxed, by 28 meV for each magnetic atom; longer and non-collinear orders weren't tried, and the real crystal's may differ", "in our DFT code's spheres, which differ from VASP's, its magnetic atoms nearest the interface have 2.2 µB on Cr, against 2.2 µB on Cr at the bare face; inside the slab they have 2.3 µB on Cr", "LaCrO₃'s cells are counted as magnetic ones, and its slab's moments needn't cancel", "LaCrO₃'s edges leave out spin–orbit coupling", "with spins started as in the bulk, the joined cell has 0.0 µB, and its parts 0.0"], "moments_of_the_structures_atoms_bohr_magnetons": [-0.0, 0.0, 0.0, -0.0, 0.0, -0.0, 0.0, -0.0, 0.0, -0.0, 0.0, -0.0, -0.0, 0.0, -0.0, -0.0, -0.0, 0.0, -0.0, -0.0, 0.0, 0.0, 0.0, -0.0, 0.0, -0.0, -0.0, -0.0, -0.0, 0.0, -0.0, 0.0, -0.0, -0.0, -0.0, 0.0, -0.0, 0.0, -0.0, 0.0, 0.0, -0.0, 0.0, -0.0, -0.0, 0.0, -0.0, 0.0, 0.0, -0.0, -0.0, 0.0, -0.0, 0.0, 0.0, -0.0, 0.0, -0.0, -0.0, 0.0, 0.0, -0.0, 0.0, -0.0, 0.0, -0.0, 0.0, 0.0, -0.02, 0.02, -0.03, 0.03, 0.0, -0.0, 2.21, -2.21, 0.0, 0.0, -0.0, 0.0, -0.0, 0.0, -0.0, 0.0, -2.26, 2.26, -0.0, 0.0, 0.0, -0.0, -0.0, 0.0, -0.0, -0.0, 2.27, -2.27, -0.0, 0.0, -0.0, 0.0, 0.0, -0.0, 0.0, 0.0, -2.27, 2.27, 0.0, 0.0, -0.0, 0.0, 0.0, -0.0, -0.0, 0.0, 2.27, -2.27, 0.0, -0.0, 0.0, -0.0, 0.0, -0.0, 0.0, 0.0, -2.26, 2.27, 0.0, 0.0, -0.0, 0.0, -0.0, 0.0, 0.0, 0.0, 2.25, -2.25, -0.0, -0.0, -0.02, 0.02], "structure": {"cell_A": [[5.35, 0.0, 0.0], [0.0, 7.558, 0.0], [0.0, 0.0, 51.2]], "symbols": "O O La La Al Al O O O O O O La La Al Al O O O O O O La La Al Al O O O O O O La La Al Al O O O O O O La La Al Al O O O O O O La La Al Al O O O O O O La La Al Al O O O O O O O La Cr Cr La O O O O O O La Cr Cr La O O O O O O La Cr Cr La O O O O O O La Cr Cr La O O O O O O La Cr Cr La O O O O O O La Cr Cr La O O O O O O La Cr Cr La O O O", "substrate_atoms": 70, "positions_from_the_learned_potential_A": [[4.33, 3.74, 6.78], [4.32, 7.54, 6.83], [5.27, 5.64, 7.75], [5.29, 1.87, 7.78], [2.84, 3.74, 7.87], [2.82, 7.55, 7.9], [2.6, 5.64, 7.75], [2.48, 1.87, 7.69], [1.25, 7.49, 8.97], [3.93, 3.67, 9.3], [1.31, 3.79, 9.05], [3.87, 0.05, 9.37], [2.65, 1.88, 10.53], [2.65, 5.63, 10.49], [0.01, 7.54, 10.49], [5.34, 3.75, 10.49], [0.13, 1.86, 10.51], [5.26, 5.65, 10.47], [4.01, 3.67, 11.84], [1.43, 7.44, 11.73], [4.12, 0.06, 11.95], [1.33, 3.85, 11.83], [5.35, 5.65, 13.16], [5.35, 1.87, 13.16], [2.67, 3.76, 13.16], [2.67, 7.54, 13.16], [2.83, 5.65, 13.16], [2.52, 1.87, 13.16], [1.26, 7.43, 14.42], [4.09, 3.65, 14.42], [1.41, 3.87, 14.57], [3.94, 0.09, 14.57], [2.67, 1.88, 15.83], [2.67, 5.65, 15.83], [5.35, 7.54, 15.83], [5.35, 3.76, 15.83], [0.15, 1.88, 15.83], [5.2, 5.65, 15.83], [3.94, 3.66, 17.09], [1.41, 7.44, 17.09], [4.09, 0.1, 17.24], [1.26, 3.87, 17.24], [5.35, 5.66, 18.5], [5.35, 1.88, 18.5], [2.67, 3.77, 18.5], [2.67, 7.55, 18.5], [2.83, 5.66, 18.5], [2.52, 1.88, 18.5], [1.28, 7.44, 19.78], [4.07, 3.71, 19.77], [1.4, 3.89, 19.9], [3.95, 0.06, 19.9], [2.67, 1.89, 21.17], [2.68, 5.67, 21.16], [5.35, 0.01, 21.16], [0.01, 3.76, 21.16], [0.12, 1.88, 21.08], [5.25, 5.66, 21.24], [3.97, 3.62, 22.45], [1.38, 0.02, 22.46], [4.07, 0.15, 22.55], [1.28, 3.75, 22.56], [0.01, 5.67, 23.82], [0.01, 1.89, 23.81], [2.69, 3.8, 23.83], [2.69, 7.54, 23.83], [2.77, 5.67, 23.63], [2.61, 1.89, 23.98], [4.06, 3.9, 25.12], [3.97, 7.44, 25.21], [3.63, 3.73, 44.42], [3.63, 0.05, 44.42], [0.31, 5.67, 43.89], [2.71, 1.9, 43.4], [5.22, 7.49, 43.38], [5.22, 3.86, 43.37], [2.72, 5.67, 43.49], [0.19, 1.89, 43.33], [1.43, 3.96, 42.12], [1.43, 7.39, 42.12], [4.18, 4.04, 41.79], [4.18, 7.29, 41.79], [2.8, 1.89, 40.97], [0.12, 5.67, 40.56], [2.7, 0.01, 40.58], [2.7, 3.78, 40.58], [0.01, 1.89, 40.64], [2.63, 5.67, 40.21], [1.28, 3.48, 39.28], [1.28, 0.3, 39.28], [3.95, 3.52, 39.07], [3.95, 0.27, 39.07], [0.02, 5.67, 38.17], [2.65, 1.89, 37.77], [0.05, 0.0, 37.77], [0.05, 3.78, 37.77], [2.79, 5.67, 37.77], [0.07, 1.89, 37.38], [1.49, 4.04, 36.48], [1.49, 7.3, 36.48], [4.16, 4.04, 36.26], [4.16, 7.3, 36.26], [2.75, 1.89, 35.36], [0.11, 5.67, 34.97], [2.72, 0.0, 34.97], [2.72, 3.78, 34.97], [5.33, 1.89, 34.97], [2.69, 5.67, 34.57], [1.28, 3.52, 33.67], [1.28, 0.26, 33.67], [3.95, 3.52, 33.46], [3.95, 0.27, 33.46], [0.02, 5.67, 32.56], [2.65, 1.89, 32.16], [0.05, 0.0, 32.16], [0.05, 3.78, 32.16], [2.79, 5.67, 32.16], [0.07, 1.89, 31.76], [1.46, 4.07, 30.84], [1.44, 7.27, 30.81], [4.14, 4.05, 30.67], [4.12, 7.29, 30.7], [2.69, 1.89, 29.75], [0.08, 5.67, 29.35], [2.73, 7.56, 29.36], [2.72, 3.78, 29.36], [0.02, 1.89, 29.34], [2.73, 5.67, 28.96], [1.31, 3.56, 28.03], [1.37, 0.22, 27.97], [3.98, 3.48, 27.9], [4.04, 0.3, 27.96], [5.31, 5.67, 26.87], [2.68, 1.89, 26.53], [0.02, 0.01, 26.56], [0.03, 3.77, 26.57], [2.71, 5.67, 26.54], [0.12, 1.89, 26.22], [1.44, 4.0, 25.23], [1.36, 7.33, 25.15]], "relaxed_positions_A": [[4.33, 3.74, 6.78], [4.32, 7.54, 6.83], [5.27, 5.64, 7.75], [5.29, 1.87, 7.78], [2.84, 3.74, 7.87], [2.82, 7.55, 7.9], [2.6, 5.64, 7.75], [2.48, 1.87, 7.69], [1.25, 7.49, 8.97], [3.93, 3.67, 9.3], [1.31, 3.79, 9.05], [3.87, 0.05, 9.37], [2.65, 1.88, 10.53], [2.65, 5.63, 10.49], [0.01, 7.54, 10.49], [5.34, 3.75, 10.49], [0.13, 1.86, 10.51], [5.26, 5.65, 10.47], [4.01, 3.67, 11.84], [1.43, 7.44, 11.73], [4.12, 0.06, 11.95], [1.33, 3.85, 11.83], [5.35, 5.65, 13.16], [5.35, 1.87, 13.16], [2.67, 3.76, 13.16], [2.67, 7.54, 13.16], [2.83, 5.65, 13.16], [2.52, 1.87, 13.16], [1.26, 7.43, 14.42], [4.09, 3.65, 14.42], [1.41, 3.87, 14.57], [3.94, 0.09, 14.57], [2.67, 1.88, 15.83], [2.67, 5.65, 15.83], [5.35, 7.54, 15.83], [5.35, 3.76, 15.83], [0.15, 1.88, 15.83], [5.2, 5.65, 15.83], [3.94, 3.66, 17.09], [1.41, 7.44, 17.09], [4.09, 0.1, 17.24], [1.26, 3.87, 17.24], [5.35, 5.66, 18.5], [5.35, 1.88, 18.5], [2.67, 3.77, 18.5], [2.67, 7.55, 18.5], [2.83, 5.66, 18.5], [2.52, 1.88, 18.5], [1.28, 7.43, 19.78], [4.07, 3.71, 19.77], [1.4, 3.89, 19.9], [3.95, 0.06, 19.9], [2.67, 1.89, 21.17], [2.68, 5.67, 21.16], [5.35, 0.01, 21.17], [0.01, 3.76, 21.17], [0.12, 1.89, 21.07], [5.25, 5.66, 21.25], [3.97, 3.61, 22.45], [1.39, 0.02, 22.46], [4.07, 0.16, 22.55], [1.28, 3.75, 22.57], [0.01, 5.67, 23.84], [0.01, 1.89, 23.82], [2.69, 3.8, 23.83], [2.69, 7.54, 23.83], [2.78, 5.67, 23.64], [2.61, 1.89, 24.0], [4.06, 3.9, 25.12], [3.97, 7.44, 25.21], [3.63, 3.73, 44.42], [3.63, 0.05, 44.42], [0.31, 5.67, 43.89], [2.7, 1.89, 43.4], [5.21, 7.49, 43.38], [5.21, 3.85, 43.37], [2.71, 5.67, 43.49], [0.19, 1.89, 43.33], [1.42, 3.96, 42.12], [1.42, 7.39, 42.12], [4.18, 4.04, 41.79], [4.17, 7.29, 41.79], [2.79, 1.89, 40.97], [0.12, 5.67, 40.56], [2.7, 0.01, 40.58], [2.7, 3.78, 40.58], [0.0, 1.89, 40.64], [2.62, 5.67, 40.21], [1.27, 3.48, 39.28], [1.27, 0.3, 39.28], [3.94, 3.52, 39.07], [3.95, 0.27, 39.07], [0.01, 5.67, 38.17], [2.65, 1.89, 37.77], [0.04, 0.0, 37.77], [0.04, 3.78, 37.77], [2.78, 5.67, 37.77], [0.07, 1.89, 37.38], [1.48, 4.04, 36.48], [1.48, 7.3, 36.48], [4.16, 4.04, 36.26], [4.15, 7.3, 36.26], [2.74, 1.89, 35.36], [0.11, 5.67, 34.97], [2.71, 0.0, 34.97], [2.71, 3.78, 34.97], [5.32, 1.89, 34.97], [2.69, 5.67, 34.57], [1.27, 3.52, 33.67], [1.27, 0.26, 33.67], [3.94, 3.52, 33.46], [3.95, 0.27, 33.46], [0.01, 5.67, 32.56], [2.65, 1.89, 32.16], [0.04, 0.0, 32.16], [0.04, 3.78, 32.16], [2.78, 5.67, 32.16], [0.07, 1.89, 31.77], [1.46, 4.07, 30.84], [1.44, 7.27, 30.82], [4.15, 4.05, 30.68], [4.12, 7.29, 30.7], [2.7, 1.89, 29.76], [0.08, 5.67, 29.35], [2.73, 7.56, 29.37], [2.72, 3.78, 29.37], [0.01, 1.89, 29.35], [2.73, 5.67, 28.96], [1.3, 3.55, 28.04], [1.36, 0.23, 27.98], [3.98, 3.48, 27.9], [4.04, 0.3, 27.96], [5.31, 5.67, 26.88], [2.68, 1.89, 26.54], [0.02, 0.02, 26.58], [0.03, 3.76, 26.58], [2.72, 5.67, 26.55], [0.11, 1.89, 26.23], [1.44, 4.01, 25.24], [1.36, 7.33, 25.15]], "largest_force_eV_per_A": 0.074}, "notes_on_the_results": {"warnings": ["LaAlO₃'s bare levels, and so the dipole, are those of its partly filled plane, and may be far from a real surface's. So may the line-up, where the crystals hardly bond.", "LaCrO₃'s bare levels, and so the dipole, are those of its partly filled plane, and may be far from a real surface's. So may the line-up, where the crystals hardly bond."]}, "run_times": ["structure search with the learned potential PET-MAD and D3 (140 atoms): 560 s on 16 vCPUs (AMD EPYC).", "r²SCAN+rVV10 potentials and edges of a bulk crystal in our DFT code, 2 runs (10 to 20 atoms): 9 to 41 s each on 16 vCPUs (Intel Xeon).", "HSE06 band edges of a bulk crystal in our DFT code, 2 runs (10 to 20 atoms): 6 to 23 s each on 16 vCPUs (AMD EPYC).", "r²SCAN+rVV10 relaxation of a slab in our DFT code, 7 runs (70 to 140 atoms): 48 to 482 s each on 16 vCPUs (AMD EPYC).", "r²SCAN+rVV10 single point of a slab in our DFT code, 7 runs (70 to 140 atoms): 30 to 487 s each on 16 vCPUs (AMD EPYC)."]}